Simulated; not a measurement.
{"property": "local vibrational modes of a defect", "host": "α-Al₂O₃", "formula": "Al2O3", "defect": "C on a site of Al paired with a vacancy of Al", "symbol": "C_Al–v_Al", "charge": "+3", "space_group_of_the_host": "R-3c", "series": ["Local modes of C on a site of Al paired with another defect, in α-Al₂O₃", "Local modes of C_Al–v_Al in α-Al₂O₃, by charge", "Local modes of C_Al–v_Al(+3) across hosts"], "method": "Every value is calculated by DFT, and not measured, in the plane-wave PAW program VASP 6.6.1, and is in the meta-GGA r²SCAN unless it's under another method's name. The cell has 80 sites, on the lattice of r²SCAN in our DFT code, with one mean-value k-point, a cutoff of 500 eV and the PAW files Al, C_GW_new and O_GW_new. Its charge has a uniform background, and its forces no correction for that. Each run began with a rough one in PBEsol, from neutral atoms, whose mismatch in charge can set off a BRMIX warning there. The form and spin that it starts from were the lowest at this charge in HSE06, in a search of many sites, shapes and spins in our DFT code, on an earlier build, in which this charge is stable for some Fermi levels. That leaves out states whose carrier spreads into the host's bands. Such a search misses a lower form in about 4% of cases. r²SCAN relaxed that start, and moved the light atom (C#1) by ±0.02 Å along three axes. The other force constants began as the perfect supercell's in r²SCAN, with guessed springs for new bonds. Those that a local mode needs were then calculated, by further moves along it, until at least 95% of it lay along calculated moves. That analysis is by our own code. To compare methods, the screened hybrid HSE06 and the GGAs PBEsol and RPBE were each set to relax the defect in that cell, and to move it there along the highest of those modes, up to three (only the highest of a degenerate set), allowing for a small change in their shape. All keep that one lattice. Each method's own would change its values. There is no dispersion term, spin–orbit coupling, temperature or zero-point expansion of the lattice.", "lab_check": "For modes of heavier atoms, r²SCAN passed a check against 45 measured lines in semiconductors, with none in an oxide. It found no mode for one. Its harmonic values of the rest were 2.0% off on average and 9% at worst, and its changes between defects in one host were 8% off, with the right sign in 269 of the 270 that were over 3%. HSE06 was about 2% off, and PBEsol and RPBE 3 to 4% too low. Over both H and heavier atoms, 45 isotope shifts were 4.6% off. Most of the measured lines were read in abstracts, reviews and tables, and no mode in a gap of the host's bands was among them.", "known_error": "In 95 defects in oxides, nitrides and other crystals with wide gaps, a cell of about twice this size changed local modes by 0.5% on average and 2.6% at most, but for one that relaxed otherwise. A 2×2×2 k-mesh changed those of about 120 defects by 0.2% on average and 3% at most. Harder PAW files at 950 eV changed 115 defects' modes by 0.5% on average and 7% at most. Moving every atom changed three defects' by at most 0.2%. A mode near a band's edge can count as local in one cell and not in another, and one can be missed if it's weakly localised, above all in a gap, or if it lies mostly on a displaced neighbour. Under 1,000 cm⁻¹ HSE06's values, which come from its forces, are now and then rough. ", "definitions": "A local mode here lies outside the perfect crystal's phonon bands (over 1% above their top, or in a gap and 2.5% clear of them), and has at least 30% of its kinetic energy on the light atoms and their neighbours. The defect's other atoms may have modes of their own, which are given apart, and only where they were calculated and lie over 2% above the bands. The point group is that of the atoms within about 3 Å of the defect, to 0.05 Å. Modes that it makes degenerate are given as one, at their mean, since the cell's shape and its k-points can split them, and can lower the point group too. Wavenumbers are harmonic unless they're called anharmonic, and are for each element's commonest isotope. Whether a mode shows in infrared absorption or Raman scattering isn't calculated. A light atom's force constants and own wavenumbers are with every other atom held, along its three principal axes, and aren't lines of a spectrum. Its quartiles are those of the wavenumbers among which its kinetic energy along that axis is shared once all atoms move. Inside the host's bands these are rough, since they rest mostly on the perfect crystal's force constants, and are no sharp lines. A small v is a vacancy.", "notes": ["In the search this charge was not stable in r²SCAN, so it may not occur in equilibrium.", "In the search another spin lay within about 0.1 eV, so its spin is undecided."], "structure_in_r²SCAN": {"shape": "One Al lies between the sites, with 6 O at 1.90 to 1.92 Å. One C lies between the sites, with 3 O at 1.29 Å. A 6-fold site of Al is empty, 1.93 Å from the Al and 1.38 Å from the C. A 6-fold site of Al is empty, 4.58 Å from the Al and 1.27 Å from the C. A 6-fold site of Al is empty, 1.92 Å from the Al and 5.23 Å from the C. Those two atoms are 3.31 Å apart.", "point_group": "C3", "atoms_Å": {"C#1": "0.000 0.000 0.000", "O#2": "0.646 -1.116 -0.003", "O#3": "-1.290 -0.001 -0.005", "O#4": "0.644 1.118 -0.003", "Al#5": "0.001 -0.001 3.307", "O#6": "-1.026 1.593 -2.170", "O#7": "-0.876 -1.685 -2.168", "O#8": "1.896 0.088 -2.167", "O#9": "3.859 1.360 -2.090"}, "largest_force_left_eV/Å": 0.009}, "electrons_in_r²SCAN": {"net_spin_μB": 5, "moments_in_the_atoms'_spheres_μB": {"O#6": 0.62, "O#7": 0.62, "O#8": 0.61, "O#9": 0.16}, "least_gap_within_one_spin_at_the_k_point_eV": 0.26, "energies_of_other_net_spins_above_it_unrelaxed_eV": {"3 μB": 0.23, "7 μB": 5.59}}, "top_of_the_host's_phonon_bands_in_r²SCAN": "877 cm⁻¹, from the force constants of a perfect cell of 190 sites. Those lack the long-range field of the longest longitudinal optical waves, which may lie higher, or in a gap. Without that field a gap among the optical bands can also close, and a mode in it then isn't listed.", "local_modes": [{"r²SCAN_wavenumber_cm⁻¹": 1466, "degeneracy": 2, "split_in_this_cell_into_cm⁻¹": [1468, 1463], "lies": "67% above the host's phonon bands", "shares_of_its_kinetic_energy": {"C#1": 0.74, "O#2": 0.08, "O#3": 0.08, "O#4": 0.08}, "isotopes_in_r²SCAN": [{"change": "¹³C in place of ¹²C at C#1", "wavenumber_cm⁻¹": 1423, "shift_cm⁻¹": -42.3}], "by_method_cm⁻¹": {"r²SCAN": 1468, "HSE06": 1511, "PBEsol": 1467, "RPBE": 1455}, "methods'_range_as_%_of_their_mean": 3.8}, {"r²SCAN_wavenumber_cm⁻¹": 1093, "degeneracy": 1, "lies": "25% above the host's phonon bands", "motion": "It's mostly a motion of other atoms, with under a tenth of its kinetic energy on C#1.", "shares_of_its_kinetic_energy": {"O#4": 0.33, "O#2": 0.33, "O#3": 0.33}, "moves_for_a_longest_of_1": {"O#2": "0.49 -0.87 -0.01", "O#3": "-1.00 0.02 -0.01", "O#4": "0.51 0.86 -0.01"}, "changes_of_bonds_with_those_moves": {"C#1–O#2": 0.99, "C#1–O#3": 1.0, "C#1–O#4": 1.01}, "by_method_cm⁻¹": {"r²SCAN": 1093, "HSE06": 1120, "PBEsol": 1084, "RPBE": 1080}, "methods'_range_as_%_of_their_mean": 3.7}], "light_atoms_in_r²SCAN": [{"atom": "C#1", "neighbours_Å": {"O#2": 1.29, "O#3": 1.291, "O#4": 1.291}, "principal_axes": [{"axis": "0.47 -0.88 0.00", "force_constant_eV/Å²": 72.7, "own_wavenumber_cm⁻¹": 1284, "quartiles_cm⁻¹": [830, 1470, 1470]}, {"axis": "-0.88 -0.47 0.00", "force_constant_eV/Å²": 72.2, "own_wavenumber_cm⁻¹": 1279, "quartiles_cm⁻¹": [850, 1460, 1460]}, {"axis": "0.00 0.00 1.00", "force_constant_eV/Å²": 22.8, "own_wavenumber_cm⁻¹": 719, "quartiles_cm⁻¹": [570, 820, 830]}]}], "bonds_by_method_Å": {"mean from C#1 to O#2, O#3 and O#4": {"r²SCAN": 1.29, "HSE06": 1.285, "PBEsol": 1.293, "RPBE": 1.296}}, "host_crystal": {"primitive_cell_Å": ["-4.7596 0.0000 0.0000", "2.3798 -4.1219 0.0000", "-2.3798 1.3740 4.3321"], "supercell_matrices": {"80 sites": [[-2, -2, 0], [-2, 0, 0], [0, 0, -2]]}}, "run_times": ["r²SCAN relaxation, force constants and local modes, in VASP, in the small cell (79 atoms): 5,449 s on 16 vCPUs (AMD EPYC).", "HSE06 relaxation and displacements, in VASP, in the small cell (79 atoms): 2,681 s on 32 vCPUs (Intel Xeon).", "PBEsol relaxation and displacements, in VASP, in the small cell (79 atoms): 672 s on 16 vCPUs (Intel Xeon).", "RPBE relaxation and displacements, in VASP, in the small cell (79 atoms): 686 s on 16 vCPUs (AMD EPYC).", "r²SCAN single point at another spin, in VASP, in the small cell, 2 runs (79 atoms): 191 to 277 s each on 16 vCPUs (AMD EPYC, Intel Xeon)."]}